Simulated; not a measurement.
{"formula": "RbTlS5", "space_group": "Cm", "property": "Bader charges", "method": {"name": "r²SCAN+rVV10, with Bader's analysis of the density", "program": "our DFT code", "known_error": "In our tests on over 100 crystals, our DFT code's and VASP's mean charges of an element differed by 0.01 e in the median, and by about 0.3 e at most, in perchlorates, where our DFT code's match a calculation with all the electrons."}, "notes": ["Sites are numbered by element in the order of the structure's list, and are given only where an element's atoms differ by 0.05 e or more.", "A Bader charge is not an oxidation state: in a salt it's usually smaller, and in an alloy it also counts how the atoms share the space.", "Our own script averages the atoms' charges, and gives any maximum of the density on a bond between two like atoms of a non-metal or metalloid to those atoms.", "The values leave out spin–orbit coupling.", "The remaining notes are on the crystal's structure and ground state.", "The gap in r²SCAN+rVV10 is typically 20 to 30% too narrow, by our tests."], "caution": "The crystal's structure or ground state is in some doubt; see the notes after the results.", "values": {"mean_charges_e": {"Rb": 0.83, "Tl": 0.58, "S": -0.28}, "charges_of_unlike_sites_e": {"S1": -0.09, "S2": -0.53, "S3": -0.13}, "mean_basin_volumes_Å3": {"Rb": 27.8, "Tl": 33.2, "S": 25.7}}, "structure": {"cell": {"a": 10.278, "b": 9.018, "c": 4.331, "beta": 109.13}, "sites": [["Rb", "2a", 0, 0, 0], ["Tl", "2a", 0.3787, 0, 0.8416], ["S", "2a", 0.6961, 0, 0.2133], ["S", "4b", -0.0029, 0.2798, 0.4858], ["S", "4b", 0.196, 0.3133, 0.4939]], "relaxed_in": "r²SCAN+rVV10", "starting_structure": "a guess, made by putting other elements into another crystal's structure, and relaxing or resizing it with learned potentials"}, "ground_state": {"method": "r²SCAN+rVV10", "program": "our DFT code", "energy_above_hull_meV_per_atom": 19, "magnetic_order": "none"}, "notes_on_the_results": {"notes": ["The remaining notes are on the crystal's structure and ground state.", "The crystal's relaxation moved far from the starting structure."]}, "run_times": {"this_property": ["Our DFT code, r²SCAN+rVV10 single point with Bader charges (7 atoms, 216 k-points): 24 s on 4 vCPUs (Intel Xeon)."]}}